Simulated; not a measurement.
{"formula": "CuMn2Se2S2", "space_group": "F-43m", "property": "band gap", "method": {"name": "HSE06, without phonons or spin–orbit coupling", "program": "dft", "known_error": "In our tests HSE06 and r²SCAN disagreed on which magnets are half-metals, as on Co₂MnSi and Co₂FeSi, and we have no test of one spin's gap against measurement."}, "notes": ["HSE06 exaggerates a metal's splitting of the spins, and can make a half-metal of one that really has no such gap, or no moments.", "The calculation keeps the crystal's symmetry, so it could miss a gap that needs orbitals or charges to order, or atoms to pair.", "The remaining notes are on the crystal's structure and ground state.", "Without a U, r²SCAN can turn an insulating sulfide or selenide with moments into a metal, as r²SCAN did GaV₄S₈ in our tests, though most such metals had no gap in HSE06 either.", "r²SCAN can give a metal moments that are too large, or that the real one lacks, and can choose the wrong order."], "caution": "The crystal's structure or ground state is in some doubt; see the notes after the results.", "values": {"band_gap_eV": 0.0, "gap_of_one_spin_eV": 1.54}, "structure": {"cell": {"a": 10.18}, "sites": [["Cu", "4a", 0, 0, 0], ["Cu", "4c", 0.25, 0.25, 0.25], ["Mn", "16e", 0.619, 0.619, 0.619], ["Se", "16e", 0.8677, 0.8677, 0.8677], ["S", "16e", 0.3814, 0.3814, 0.3814]], "relaxed_in": "r²SCAN", "starting_structure": "a guess, made by putting other elements into another crystal's structure, and relaxing or resizing it with learned potentials"}, "ground_state": {"method": "r²SCAN", "program": "dft", "energy_above_hull_meV_per_atom": 8, "band_gap_eV": 0.0, "magnetic_order": "ferromagnetic"}, "notes_on_the_results": {"notes": ["It is a half-metal in HSE06: the minority spin has a gap of 1.54 eV, with the Fermi level about 0.3 eV above the gap's lower edge.", "In r²SCAN it is a half-metal too.", "The remaining notes are on the crystal's structure and ground state.", "The Mn ions lie on a symmetry axis and, by a rough count from the net moment, may have their d level partly filled, and no run started from a Jahn–Teller distortion that alternates from ion to ion. So r²SCAN could have missed a gap that needs such a distortion, or an order of the orbitals or charges."]}, "run_times": {"this_property": ["HSE06 single point with band energies (14 atoms, 4×4×4 k-mesh, bands at 3 k-points, spin-polarised): 2.0 min on 16 vCPUs (AMD EPYC).", "HSE06 single point with band energies (14 atoms, 4×4×4 k-mesh, bands at 3 k-points, spin-polarised): 53 s on 32 vCPUs (AMD EPYC).", "PBEsol+U single point, 2 runs (14 atoms, 2×2×2 k-mesh, spin-polarised): 4 to 6 s each on 4 vCPUs (AMD EPYC).", "PBEsol+U search for the lowest filling of the orbitals (14 atoms, 2×2×2 k-mesh, spin-polarised, light settings): 6 s on 4 vCPUs (AMD EPYC).", "Together these used 61 vCPU-minutes."]}}